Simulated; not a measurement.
{"formula": "Ba2Ga2O5", "space_group": "Imma", "property": "lattice thermal conductivity", "of": {"temperature_K": 300}, "method": {"name": "harmonic phonons by finite displacements in r²SCAN", "program": "Our DFT code for the forces and phonopy 4.13 for the interpolation, with our own scripts for the force constants and sums", "known_error": "In our tests of r²SCAN, 11 of 136 crystals with a measured structure had an imaginary mode, and in 7 crystals whose lowest mode was at 20i to 73i cm⁻¹, VASP's lay within 9 cm⁻¹ of it."}, "notes": ["Wavevectors q are in the reciprocal axes of the conventional cell. After ≡ comes the shortest equivalent one.", "The remaining notes are on the crystal's structure and ground state.", "The gap in r²SCAN is typically 20 to 30% too narrow, by our tests."], "caution": "Some of these results are doubtful; see the notes after them.", "values": {"conductivity_W_per_m_K": null}, "structure": {"cell": {"a": 5.769, "b": 15.347, "c": 5.87}, "sites": [["Ba", "8h", 0, 0.1176, 0.5007], ["Ga", "4a", 0, 0, 0], ["Ga", "4e", 0, 0.25, 0.0579], ["O", "4c", 0.25, 0.25, 0.25], ["O", "8g", 0.25, 0.0073, 0.25], ["O", "8h", 0, 0.1392, 0.9424]], "relaxed_in": "r²SCAN", "starting_structure": "a guess, made by putting other elements into another crystal's structure, and relaxing or resizing it with learned potentials"}, "ground_state": {"method": "r²SCAN", "program": "our DFT code", "energy_above_hull_meV_per_atom": 100, "magnetic_order": "none"}, "notes_on_the_results": {"notes": ["No conductivity was calculated, since the Boltzmann equation needs every phonon to be real.", "There are imaginary modes at 3 of the 5 wavevectors that were calculated. The lowest calculated mode is 195i cm⁻¹ at the zone-boundary point q = (0, 0, 1) ≡ (0, 1, 0). It has 100% of its kinetic energy on O. O moves furthest. So the crystal would distort at 0 K, unless zero-point motion prevents it. Heat can make such a structure stable, which harmonic phonons can't show.", "The remaining notes are on the crystal's structure and ground state.", "Learned potentials relaxed some other structures of this formula and put them higher, and DFT didn't calculate them, so one may still be lower."]}, "run_times": {"this_property": ["Our DFT code, r²SCAN single point (18 atoms, 120 k-points): 27 s on 4 vCPUs (AMD EPYC).", "Our DFT code, r²SCAN single point, 79 runs: from 15 s (18 atoms, 120 k-points) to 66 s (36 atoms, 60 k-points) on 16 vCPUs, summing to 42 min.", "Our DFT code, r²SCAN DFPT permittivity and Born charges with their ground state (18 atoms, 64 k-points, further k-points of its own for the field's response): 51 s on 16 vCPUs (AMD EPYC).", "phonopy, phonon spectrum and thermal properties from given force constants (18 atoms): 7 s on 4 vCPUs (AMD EPYC).", "phonopy, phonon density of states from given force constants (18 atoms): 4 s on 4 vCPUs (AMD EPYC).", "Together these used 11 vCPU-hours."]}}